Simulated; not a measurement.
{"series": "The ideal strength of zinc-blende crystals in shear on (1 1 0) along [1 -1 0]", "what_changes": "the crystal", "about": "These values are gathered from the members' own records, and the series may have further members that aren't given here. A pair of members is compared in the methods that have both. The methods disagree on it if two put it in opposite orders, each by more than any stated margin, and it's otherwise too close to tell if one is within that margin. Signs are counted likewise. A percentage is null where the mean size is within the margin. Agreement between methods doesn't show that they're right.", "quantities": [{"quantity": "the peak stress, in GPa", "methods_and_checks": ["The ideal strength is the first peak of the true stress against the engineering strain, along a path that keeps the cell's periodicity and the symmetry that the load leaves. It is an upper bound for a crystal with no defects, and real ones usually fail far below it. Each functional followed its own path in VASP 6.6.1 (a patched build), but any value of HSE06's is an estimate from a single point. On the cases calculated so far, the main method missed its check against published measurements, most of them taken from abstracts or at second hand: a crystal's lowest limit in shear differed from the stress at an indenter's first pop-in by 38% (1.9 GPa) at the median of 22 crystals, and was the higher in 12, and the order was right in 83% of the pairs whose measurements differ by over 30%."], "members": [{"member": "zinc-blende BAs", "note": "HSE06's estimate is rough, since on its coarser k-mesh the same estimate of r²SCAN's own stress is 5% off. The peak is far out, so a distortion that the path forbids may well set in much earlier.", "r2SCAN": 25.6, "PBEsol": 21.9, "RPBE": 22.1, "HSE06": 25.8}, {"member": "zinc-blende AlAs", "note": "HSE06's estimate is rough, since on its coarser k-mesh the same estimate of r²SCAN's own stress is 6% off. The peak is far out, so a distortion that the path forbids may well set in much earlier.", "r2SCAN": 8.68, "PBEsol": 5.5, "RPBE": 6.59, "HSE06": 7.97}, {"member": "zinc-blende SiC", "note": "The peak is far out, so a distortion that the path forbids may well set in much earlier.", "r2SCAN": 45.2, "PBEsol": 36.2, "RPBE": 37.4, "HSE06": 45.3}, {"member": "zinc-blende GaAs", "note": "The peak is far out, so a distortion that the path forbids may well set in much earlier.", "r2SCAN": 7.45, "PBEsol": 5.66, "RPBE": 6.02, "HSE06": 7.71}, {"member": "zinc-blende GaSb", "note": "HSE06's estimate is rough, since on its coarser k-mesh the same estimate of r²SCAN's own stress is 7% off.", "r2SCAN": 4.56, "PBEsol": 3.53, "RPBE": 3.79, "HSE06": 4.99}, {"member": "zinc-blende CdTe", "note": "In r²SCAN the path becomes unstable at about 45.9% strain and 2.76 GPa, which is 80% of its highest stress, by a soft phonon at q = (0, 0, 1). Beyond that the crystal would leave this path. It may fail there, or turn into a less symmetric form that carries more, which wasn't followed. HSE06's estimate is rough, since on its coarser k-mesh the same estimate of r²SCAN's own stress is 16% off.", "r2SCAN": 3.44, "PBEsol": 2.62, "RPBE": 3.14, "HSE06": 3.63}, {"member": "zinc-blende InP", "note": "The peak is far out, so a distortion that the path forbids may well set in much earlier.", "r2SCAN": 6.03, "PBEsol": 4.62, "RPBE": 5.32, "HSE06": 6.48}, {"member": "zinc-blende InAs", "note": "The peak is far out, so a distortion that the path forbids may well set in much earlier.", "r2SCAN": 4.66, "PBEsol": 3.59, "RPBE": 4.04, "HSE06": 5.04}], "agreement": {"margin": 0.2, "all methods": {"on_each_member's_sign": {"agree": 8, "disagree": 0}, "on_each_pair's_order": {"agree": 26, "disagree": 0, "too_close_to_tell": 2}}, "PBEsol against r2SCAN": {"on_each_member's_sign": {"agree": 8, "disagree": 0}, "on_each_pair's_order": {"agree": 26, "disagree": 0, "too_close_to_tell": 2}, "mean_difference": -2.75, "mean_absolute_difference_as_percent_of_the_mean_size": 20.8, "mean_absolute_difference_in_changes_between_members_as_percent_of_their_mean_size": 18.8}, "RPBE against r2SCAN": {"on_each_member's_sign": {"agree": 8, "disagree": 0}, "on_each_pair's_order": {"agree": 27, "disagree": 0, "too_close_to_tell": 1}, "mean_difference": -2.15, "mean_absolute_difference_as_percent_of_the_mean_size": 16.3, "mean_absolute_difference_in_changes_between_members_as_percent_of_their_mean_size": 17.4}, "HSE06 against r2SCAN": {"on_each_member's_sign": {"agree": 8, "disagree": 0}, "on_each_pair's_order": {"agree": 27, "disagree": 0, "too_close_to_tell": 1}, "mean_difference": 0.162, "mean_absolute_difference_as_percent_of_the_mean_size": 2.6, "mean_absolute_difference_in_changes_between_members_as_percent_of_their_mean_size": 2.5}}}, {"quantity": "the strain at the peak, in per cent", "methods_and_checks": ["The ideal strength is the first peak of the true stress against the engineering strain, along a path that keeps the cell's periodicity and the symmetry that the load leaves. It is an upper bound for a crystal with no defects, and real ones usually fail far below it. Each functional followed its own path in VASP 6.6.1 (a patched build), but any value of HSE06's is an estimate from a single point. On the cases calculated so far, the main method missed its check against published measurements, most of them taken from abstracts or at second hand: a crystal's lowest limit in shear differed from the stress at an indenter's first pop-in by 38% (1.9 GPa) at the median of 22 crystals, and was the higher in 12, and the order was right in 83% of the pairs whose measurements differ by over 30%."], "members": [{"member": "zinc-blende BAs", "note": "HSE06's estimate is rough, since on its coarser k-mesh the same estimate of r²SCAN's own stress is 5% off. The peak is far out, so a distortion that the path forbids may well set in much earlier.", "r2SCAN": 42.0, "PBEsol": 38.5, "RPBE": 38.5}, {"member": "zinc-blende AlAs", "note": "HSE06's estimate is rough, since on its coarser k-mesh the same estimate of r²SCAN's own stress is 6% off. The peak is far out, so a distortion that the path forbids may well set in much earlier.", "r2SCAN": 49.0, "PBEsol": 35.0, "RPBE": 42.0}, {"member": "zinc-blende SiC", "note": "The peak is far out, so a distortion that the path forbids may well set in much earlier.", "r2SCAN": 49.0, "PBEsol": 49.0, "RPBE": 49.0}, {"member": "zinc-blende GaAs", "note": "The peak is far out, so a distortion that the path forbids may well set in much earlier.", "r2SCAN": 42.0, "PBEsol": 28.0, "RPBE": 35.0}, {"member": "zinc-blende GaSb", "note": "HSE06's estimate is rough, since on its coarser k-mesh the same estimate of r²SCAN's own stress is 7% off.", "r2SCAN": 28.0, "PBEsol": 24.5, "RPBE": 28.0}, {"member": "zinc-blende CdTe", "note": "In r²SCAN the path becomes unstable at about 45.9% strain and 2.76 GPa, which is 80% of its highest stress, by a soft phonon at q = (0, 0, 1). Beyond that the crystal would leave this path. It may fail there, or turn into a less symmetric form that carries more, which wasn't followed. HSE06's estimate is rough, since on its coarser k-mesh the same estimate of r²SCAN's own stress is 16% off.", "r2SCAN": 59.5, "PBEsol": 56.0, "RPBE": 56.0}, {"member": "zinc-blende InP", "note": "The peak is far out, so a distortion that the path forbids may well set in much earlier.", "r2SCAN": 49.0, "PBEsol": 35.0, "RPBE": 42.0}, {"member": "zinc-blende InAs", "note": "The peak is far out, so a distortion that the path forbids may well set in much earlier.", "r2SCAN": 42.0, "PBEsol": 31.5, "RPBE": 38.5}], "agreement": {"margin": 2.0, "all methods": {"on_each_member's_sign": {"agree": 8, "disagree": 0}, "on_each_pair's_order": {"agree": 20, "disagree": 2, "too_close_to_tell": 6}}, "PBEsol against r2SCAN": {"on_each_member's_sign": {"agree": 8, "disagree": 0}, "on_each_pair's_order": {"agree": 20, "disagree": 2, "too_close_to_tell": 6}, "mean_difference": -7.88, "mean_absolute_difference_as_percent_of_the_mean_size": 17.5, "mean_absolute_difference_in_changes_between_members_as_percent_of_their_mean_size": 66.7}, "RPBE against r2SCAN": {"on_each_member's_sign": {"agree": 8, "disagree": 0}, "on_each_pair's_order": {"agree": 22, "disagree": 0, "too_close_to_tell": 6}, "mean_difference": -3.94, "mean_absolute_difference_as_percent_of_the_mean_size": 8.7, "mean_absolute_difference_in_changes_between_members_as_percent_of_their_mean_size": 33.3}}}]}